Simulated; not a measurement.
{"material": "Fm-3m Na₂Te(110) on P6₃mc AlN(10-10)", "family": "junctions of semiconductors and insulators", "design": {"substrate": "AlN", "film": "Na2Te", "fit": 1}, "method": "One abrupt interface between two stoichiometric slabs in vacuum, at 0 K, with the film strained to the substrate. Indices are on the axes of each space group's standard setting. Each crystal was relaxed beforehand in r²SCAN+rVV10 in VASP. The learned potential PET-MAD ranked its faces and endings, and with D3 chose the arrangement, and but for magnetic metals and some other magnets set the film's thinning and inner displacements and each slab's far face, which DFT holds as they are. r²SCAN+rVV10 in our DFT code (PAW, 480 eV, dipole correction) relaxed up to 6 Å on each side of the interface, and the same atoms of each slab alone, for up to three pairs of endings. The values are those of the pair with the highest work of separation less the cost of its two cuts, which is the potential's less what the bare slabs gain in DFT. Band edges are those of the unstrained bulk crystals in HSE06, plus any spin–orbit shift from r²SCAN in VASP, lined up by the atoms' potentials in each slab's middle, and followed to the interface along any field there.", "check_against_measurements": {"summary": "The valence offsets were compared with published measurements on 103 pairs, whatever face was measured, and the conduction offsets on 40, many of them derived from measured gaps. They were 0.91 and 0.93 eV off (root mean square). Half of the valence offsets were within 0.38 eV, but 19 missed by over 1 eV, and the worst by 3.9 eV. Sorted afterwards, those with a face that is said to be made neutral by a partly filled plane, or with a warning of a field, did no better than predicting no change, and those with a gap of over 6 eV were about 1.2 eV off. The work and the dipole are unchecked. About a fifth of the library was added after this comparison: most of its magnets, ordered alloys and semimetals, every crystal of over 24 atoms, and those with Pr, Nd or a noble gas.", "properties": {"valence offset": {"bar": "missed, with a mean error in a change of 0.92 eV, against a bar of 0.35 and 1.76 for predicting no change", "least_change_taken_as_resolved": "0.95 eV"}, "conduction offset": {"bar": "missed, with a mean error in a change of 0.70 eV, against a bar of 0.35 and 1.42 for predicting no change", "least_change_taken_as_resolved": "0.95 eV"}}}, "known_limit": "Our DFT code often warns that a k-mesh, which is shifted off Γ, lacks the crystal's symmetry. For 107 bulk crystals with that warning, the HSE06 gaps were within 0.1 eV of VASP's. Its effect on the slabs is untested.", "warnings": ["Nothing tests how far the two crystals would react in time, or whether this interface could be grown. Other faces, endings or oxygen contents can give very different values."], "substrate": {"formula": "AlN", "space_group": "P6_3mc", "lattice_lengths_A": [3.102, 3.102, 4.972], "face": "(10-10)", "cells_in_the_ending": 1, "outer_planes_before_relaxing": "AlN, AlN at 0.9 Å, AlN at 2.7 Å", "on_the_relaxed_bare_face": "each element's outermost atom lies at a depth of 0.0 Å for N and 0.2 Å for Al", "hse06_gap_eV": 5.64, "r2scan_rvv10_gap_without_spin_orbit_coupling_eV": 4.88, "spin_orbit_coupling_included": false, "bare_ionisation_energy_eV": 6.85, "bare_electron_affinity_eV": 1.21}, "film": {"formula": "Na2Te", "space_group": "Fm-3m", "lattice_lengths_A": [7.223, 7.223, 7.223], "face": "(110)", "cells_in_the_ending": 1, "outer_planes_before_relaxing": "Na₂Te, Na₂Te at 2.6 Å", "on_the_relaxed_bare_face": "each element's outermost atom lies at a depth of 0.0 Å for Te and 0.1 Å for Na", "note": "The lattice lengths are the unstrained crystal's, and the bare levels the strained film's.", "hse06_gap_eV": 2.72, "r2scan_rvv10_gap_without_spin_orbit_coupling_eV": 2.66, "spin_orbit_coupling_included": true, "bare_ionisation_energy_eV": 5.02, "bare_electron_affinity_eV": 2.3}, "fit": "3 cells of Na₂Te(110) on 7 of AlN(10-10), with [1-10] along [0001], in 107.9 Å² and 268 atoms; the film is strained by +0.2% and −2.7% in the plane and +0.8% along its normal", "values": {"valence_offset_eV": 1.01, "conduction_offset_eV": -1.92, "work_of_separation_J_per_m2": 1.23, "shortest_distance_across_A": 2.34, "interface_dipole_eV": -0.83, "alignment": "straddling (type I), with the lower conduction edge in Na₂Te and the higher valence edge in Na₂Te"}, "standard_errors": {}, "definitions": {"valence_offset_eV": "The film's valence edge less the substrate's.", "conduction_offset_eV": "The film's conduction edge less the substrate's.", "work_of_separation_J_per_m2": "The energy to part the interface into two relaxed slabs, with the film still strained.", "shortest_distance_across_A": "The shortest distance between an atom of the substrate and one of the film.", "interface_dipole_eV": "How far joining raises the film's levels against the substrate's, from where a common vacuum level puts them."}, "search": ["the learned potential PET-MAD, with D3's dispersion, relaxed 32 placings, and has a work of separation of 1.30 J/m² for this one", "AlN ends, before relaxing and in one cell of its face, in AlN, AlN at 0.9 Å, AlN at 2.7 Å", "Na₂Te ends, before relaxing and in one cell of its face, in Na₂Te, Na₂Te at 2.6 Å"], "other_endings": [], "bonding": "shortest distance across 2.34 Å (Na–N, the film's atom first); contacts within 1.17 times their covalent radii and 0.7 Å of both atoms' shortest: Na–N 7.4 per nm² at 2.34–2.69 Å, Te–Al 3.7 per nm² at 2.68–2.96 Å, Na–Al 1.9 per nm² at 2.97 Å", "structure": {"cell_A": [[0.0, 4.972, 0.0], [-21.711, 0.0, 0.0], [0.0, 0.0, 50.4]], "symbols": "Al N Al N Al N Al N Al N Al N Al N Al N Al N Al N Al N Al N Al N Al N Al N Al N Al N Al N Al N Al N Al N Al N Al N Al N Al N Al N Al N Al N Al N Al N Al N Al N Al N Al N Al N Al N Al N Al N Al N Al N Al N Al N Al N Al N Al N Al N Al N Al N Al N Al N Al N Al N Al N Al N Al N Al N Al N Al N Al N Al N Al N Al N Al N Al N Al N Al N Al N Al N Al N Al N Al N Al N Al N Al N Al N Al N Al N Al N Al N Al N Al N Al N Al N Al N Al N Al N Al N Al N Al N Al N Al N Al N Al N Al N Al N Al N Al N Al N Na Na Te Na Na Te Na Na Te Na Na Te Na Na Te Na Na Te Na Na Te Na Na Te Na Na Te Na Na Te Na Na Te Na Na Te Na Na Te Na Na Te Na Na Te Na Na Te Na Na Te Na Na Te Na Na Te Na Na Te Na Na Te Na Na Te Na Na Te Na Na Te", "substrate_atoms": 196, "positions_from_the_learned_potential_A": [[-15.51, 4.84, 6.8], [-15.51, 3.09, 6.6], [-17.06, 2.5, 7.37], [-17.06, 0.6, 7.43], [-17.06, 4.95, 9.28], [-17.06, 3.06, 9.24], [-18.61, 2.49, 10.13], [-18.61, 0.59, 10.13], [-15.51, 4.96, 11.92], [-15.51, 3.07, 11.92], [-17.06, 2.48, 12.82], [-17.06, 0.58, 12.82], [-17.06, 4.96, 14.61], [-17.06, 3.07, 14.61], [-18.61, 2.48, 15.51], [-18.61, 0.58, 15.51], [-15.51, 4.96, 17.3], [-15.51, 3.07, 17.3], [-17.06, 2.48, 18.19], [-17.06, 0.58, 18.19], [-17.06, 0.0, 19.98], [-17.06, 3.08, 19.98], [-18.59, 2.47, 20.86], [-18.62, 0.58, 20.88], [-15.51, 0.02, 22.69], [-15.51, 3.1, 22.59], [-16.98, 2.41, 23.46], [-17.06, 0.61, 23.51], [-12.41, 4.84, 6.8], [-12.41, 3.09, 6.6], [-13.96, 2.5, 7.37], [-13.96, 0.6, 7.43], [-13.96, 4.95, 9.28], [-13.96, 3.06, 9.24], [-15.51, 2.49, 10.13], [-15.51, 0.59, 10.13], [-12.41, 4.96, 11.92], [-12.41, 3.07, 11.92], [-13.96, 2.48, 12.82], [-13.96, 0.58, 12.82], [-13.96, 4.96, 14.61], [-13.96, 3.07, 14.61], [-15.51, 2.48, 15.51], [-15.51, 0.58, 15.51], [-12.41, 4.96, 17.3], [-12.41, 3.07, 17.3], [-13.96, 2.48, 18.19], [-13.96, 0.58, 18.19], [-13.96, 0.0, 19.99], [-13.95, 3.08, 19.98], [-15.51, 2.47, 20.82], [-15.51, 0.59, 20.85], [-12.41, 0.02, 22.72], [-12.43, 3.09, 22.73], [-14.03, 2.41, 23.45], [-13.95, 0.61, 23.51], [-9.31, 4.84, 6.8], [-9.31, 3.09, 6.6], [-10.86, 2.5, 7.37], [-10.86, 0.6, 7.43], [-10.86, 4.95, 9.28], [-10.86, 3.06, 9.24], [-12.41, 2.49, 10.13], [-12.41, 0.59, 10.13], [-9.3, 4.96, 11.92], [-9.3, 3.07, 11.92], [-10.86, 2.48, 12.82], [-10.86, 0.58, 12.82], [-10.86, 4.96, 14.61], [-10.86, 3.07, 14.61], [-12.41, 2.48, 15.51], [-12.41, 0.58, 15.51], [-9.3, 4.96, 17.3], [-9.3, 3.07, 17.3], [-10.86, 2.48, 18.19], [-10.86, 0.58, 18.19], [-10.86, 4.97, 19.98], [-10.86, 3.07, 19.99], [-12.42, 2.47, 20.86], [-12.4, 0.58, 20.88], [-9.28, 0.01, 22.7], [-9.31, 3.08, 22.64], [-10.85, 2.37, 23.3], [-10.84, 0.6, 23.56], [-6.21, 4.84, 6.8], [-6.2, 3.09, 6.6], [-7.75, 2.5, 7.37], [-7.76, 0.6, 7.43], [-7.76, 4.95, 9.28], [-7.76, 3.06, 9.24], [-9.31, 2.49, 10.13], [-9.31, 0.59, 10.13], [-6.2, 4.96, 11.92], [-6.2, 3.07, 11.92], [-7.75, 2.48, 12.82], [-7.75, 0.58, 12.82], [-7.75, 4.96, 14.61], [-7.75, 3.07, 14.61], [-9.3, 2.48, 15.51], [-9.3, 0.58, 15.51], [-6.2, 4.96, 17.3], [-6.2, 3.07, 17.3], [-7.75, 2.48, 18.19], [-7.75, 0.58, 18.19], [-7.75, 0.0, 19.98], [-7.75, 3.07, 19.98], [-9.3, 2.47, 20.84], [-9.31, 0.58, 20.86], [-6.21, 0.0, 22.7], [-6.21, 3.07, 22.69], [-7.79, 2.41, 23.53], [-7.74, 0.58, 23.5], [-3.1, 4.84, 6.8], [-3.1, 3.09, 6.6], [-4.65, 2.5, 7.37], [-4.65, 0.6, 7.43], [-4.65, 4.95, 9.28], [-4.65, 3.06, 9.24], [-6.2, 2.49, 10.13], [-6.2, 0.59, 10.13], [-3.1, 4.96, 11.92], [-3.1, 3.07, 11.92], [-4.65, 2.48, 12.82], [-4.65, 0.58, 12.82], [-4.65, 4.96, 14.61], [-4.65, 3.07, 14.61], [-6.2, 2.48, 15.51], [-6.2, 0.58, 15.51], [-3.1, 4.96, 17.3], [-3.1, 3.07, 17.3], [-4.65, 2.48, 18.19], [-4.65, 0.58, 18.19], [-4.65, 4.96, 19.98], [-4.65, 3.06, 20.0], [-6.22, 2.47, 20.85], [-6.19, 0.58, 20.87], [-3.09, 0.0, 22.7], [-3.09, 3.07, 22.7], [-4.65, 2.34, 23.28], [-4.65, 0.57, 23.62], [-0.0, 4.84, 6.8], [-0.0, 3.09, 6.6], [-1.55, 2.5, 7.37], [-1.55, 0.6, 7.43], [-1.55, 4.95, 9.28], [-1.55, 3.06, 9.24], [-3.1, 2.49, 10.13], [-3.1, 0.59, 10.13], [-0.0, 4.96, 11.92], [-0.0, 3.07, 11.92], [-1.55, 2.48, 12.82], [-1.55, 0.58, 12.82], [-1.55, 4.96, 14.61], [-1.55, 3.07, 14.61], [-3.1, 2.48, 15.51], [-3.1, 0.58, 15.51], [-0.0, 4.96, 17.3], [-0.0, 3.07, 17.3], [-1.55, 2.48, 18.19], [-1.55, 0.58, 18.19], [-1.55, 0.0, 19.98], [-1.55, 3.07, 19.98], [-3.09, 2.46, 20.86], [-3.11, 0.58, 20.87], [-0.02, 0.01, 22.7], [-21.71, 3.08, 22.64], [-1.51, 2.41, 23.53], [-1.57, 0.58, 23.5], [-18.61, 4.84, 6.8], [-18.61, 3.09, 6.6], [-20.16, 2.5, 7.37], [-20.16, 0.6, 7.43], [-20.16, 4.95, 9.28], [-20.16, 3.06, 9.24], [-0.0, 2.49, 10.13], [-0.0, 0.59, 10.13], [-18.61, 4.96, 11.92], [-18.61, 3.07, 11.92], [-20.16, 2.48, 12.82], [-20.16, 0.58, 12.82], [-20.16, 4.96, 14.61], [-20.16, 3.07, 14.61], [-21.71, 2.48, 15.51], [-21.71, 0.58, 15.51], [-18.61, 4.96, 17.3], [-18.61, 3.07, 17.3], [-20.16, 2.48, 18.19], [-20.16, 0.58, 18.19], [-20.16, 4.97, 19.98], [-20.15, 3.07, 19.99], [-0.01, 2.47, 20.84], [-21.71, 0.58, 20.86], [-18.61, 0.02, 22.72], [-18.58, 3.09, 22.73], [-20.17, 2.37, 23.3], [-20.17, 0.6, 23.56], [-17.48, 2.82, 43.73], [-20.79, 2.82, 43.73], [-19.13, 0.33, 43.8], [-20.89, 0.33, 41.26], [-17.36, 0.33, 41.26], [-1.03, 2.81, 41.32], [-17.29, 2.81, 38.7], [-20.95, 2.81, 38.69], [-19.12, 0.33, 38.69], [-20.91, 0.33, 36.12], [-17.33, 0.33, 36.12], [-1.03, 2.81, 36.12], [-17.29, 2.81, 33.55], [-20.95, 2.81, 33.55], [-19.12, 0.33, 33.55], [-20.91, 0.33, 30.98], [-17.33, 0.33, 30.97], [-1.03, 2.81, 30.98], [-17.32, 2.8, 28.47], [-20.91, 2.81, 28.47], [-19.12, 0.32, 28.36], [-21.11, 0.37, 25.73], [-17.37, 0.28, 25.78], [-1.11, 2.9, 26.12], [-10.24, 2.82, 43.73], [-13.55, 2.82, 43.73], [-11.89, 0.33, 43.8], [-13.65, 0.33, 41.26], [-10.13, 0.33, 41.26], [-15.51, 2.81, 41.32], [-10.05, 2.81, 38.7], [-13.72, 2.81, 38.69], [-11.88, 0.33, 38.69], [-13.67, 0.33, 36.12], [-10.1, 0.33, 36.12], [-15.5, 2.81, 36.12], [-10.05, 2.81, 33.55], [-13.72, 2.81, 33.55], [-11.88, 0.33, 33.55], [-13.67, 0.33, 30.98], [-10.1, 0.33, 30.97], [-15.5, 2.81, 30.98], [-10.1, 2.81, 28.46], [-13.69, 2.81, 28.47], [-11.9, 0.32, 28.36], [-13.67, 0.28, 25.78], [-9.9, 0.38, 25.73], [-15.51, 2.82, 25.95], [-3.0, 2.82, 43.73], [-6.32, 2.82, 43.73], [-4.66, 0.33, 43.8], [-6.42, 0.33, 41.26], [-2.89, 0.33, 41.26], [-8.27, 2.81, 41.32], [-2.82, 2.81, 38.7], [-6.48, 2.81, 38.69], [-4.65, 0.33, 38.69], [-6.43, 0.33, 36.12], [-2.86, 0.33, 36.12], [-8.26, 2.81, 36.12], [-2.82, 2.81, 33.55], [-6.48, 2.81, 33.55], [-4.65, 0.33, 33.55], [-6.43, 0.33, 30.98], [-2.86, 0.33, 30.97], [-8.26, 2.81, 30.98], [-2.92, 2.82, 28.5], [-6.39, 2.82, 28.5], [-4.65, 0.33, 28.38], [-6.4, 0.37, 25.61], [-2.9, 0.37, 25.61], [-8.19, 2.9, 26.12]], "relaxed_positions_A": [[-15.51, 4.84, 6.8], [-15.51, 3.09, 6.6], [-17.06, 2.5, 7.37], [-17.06, 0.6, 7.43], [-17.06, 4.95, 9.28], [-17.06, 3.06, 9.24], [-18.61, 2.49, 10.13], [-18.61, 0.59, 10.13], [-15.51, 4.96, 11.92], [-15.51, 3.07, 11.92], [-17.06, 2.48, 12.82], [-17.06, 0.58, 12.82], [-17.06, 4.96, 14.61], [-17.06, 3.07, 14.61], [-18.61, 2.48, 15.51], [-18.61, 0.58, 15.51], [-15.51, 4.96, 17.3], [-15.51, 3.07, 17.3], [-17.06, 2.48, 18.19], [-17.06, 0.58, 18.19], [-17.06, 0.0, 19.99], [-17.07, 3.07, 19.98], [-18.59, 2.47, 20.87], [-18.62, 0.58, 20.89], [-15.51, 0.02, 22.71], [-15.51, 3.1, 22.59], [-16.99, 2.41, 23.46], [-17.06, 0.61, 23.51], [-12.41, 4.84, 6.8], [-12.41, 3.09, 6.6], [-13.96, 2.5, 7.37], [-13.96, 0.6, 7.43], [-13.96, 4.95, 9.28], [-13.96, 3.06, 9.24], [-15.51, 2.49, 10.13], [-15.51, 0.59, 10.13], [-12.41, 4.96, 11.92], [-12.41, 3.07, 11.92], [-13.96, 2.48, 12.82], [-13.96, 0.58, 12.82], [-13.96, 4.96, 14.61], [-13.96, 3.07, 14.61], [-15.51, 2.48, 15.51], [-15.51, 0.58, 15.51], [-12.41, 4.96, 17.3], [-12.41, 3.07, 17.3], [-13.96, 2.48, 18.19], [-13.96, 0.58, 18.19], [-13.96, 0.0, 19.99], [-13.95, 3.07, 19.98], [-15.51, 2.47, 20.83], [-15.51, 0.59, 20.86], [-12.41, 0.02, 22.74], [-12.43, 3.09, 22.73], [-14.03, 2.41, 23.46], [-13.95, 0.61, 23.51], [-9.31, 4.84, 6.8], [-9.31, 3.09, 6.6], [-10.86, 2.5, 7.37], [-10.86, 0.6, 7.43], [-10.86, 4.95, 9.28], [-10.86, 3.06, 9.24], [-12.41, 2.49, 10.13], [-12.41, 0.59, 10.13], [-9.3, 4.96, 11.92], [-9.3, 3.07, 11.92], [-10.86, 2.48, 12.82], [-10.86, 0.58, 12.82], [-10.86, 4.96, 14.61], [-10.86, 3.07, 14.61], [-12.41, 2.48, 15.51], [-12.41, 0.58, 15.51], [-9.3, 4.96, 17.3], [-9.3, 3.07, 17.3], [-10.86, 2.48, 18.19], [-10.86, 0.58, 18.19], [-10.86, 4.97, 19.99], [-10.86, 3.07, 19.99], [-12.42, 2.47, 20.87], [-12.4, 0.58, 20.89], [-9.28, 0.01, 22.71], [-9.3, 3.08, 22.64], [-10.84, 2.37, 23.31], [-10.84, 0.6, 23.57], [-6.21, 4.84, 6.8], [-6.2, 3.09, 6.6], [-7.75, 2.5, 7.37], [-7.76, 0.6, 7.43], [-7.76, 4.95, 9.28], [-7.76, 3.06, 9.24], [-9.31, 2.49, 10.13], [-9.31, 0.59, 10.13], [-6.2, 4.96, 11.92], [-6.2, 3.07, 11.92], [-7.75, 2.48, 12.82], [-7.75, 0.58, 12.82], [-7.75, 4.96, 14.61], [-7.75, 3.07, 14.61], [-9.3, 2.48, 15.51], [-9.3, 0.58, 15.51], [-6.2, 4.96, 17.3], [-6.2, 3.07, 17.3], [-7.75, 2.48, 18.19], [-7.75, 0.58, 18.19], [-7.75, -0.0, 19.99], [-7.75, 3.07, 19.98], [-9.3, 2.47, 20.85], [-9.31, 0.58, 20.87], [-6.21, 0.0, 22.71], [-6.21, 3.07, 22.7], [-7.79, 2.41, 23.54], [-7.74, 0.59, 23.5], [-3.1, 4.84, 6.8], [-3.1, 3.09, 6.6], [-4.65, 2.5, 7.37], [-4.65, 0.6, 7.43], [-4.65, 4.95, 9.28], [-4.65, 3.06, 9.24], [-6.2, 2.49, 10.13], [-6.2, 0.59, 10.13], [-3.1, 4.96, 11.92], [-3.1, 3.07, 11.92], [-4.65, 2.48, 12.82], [-4.65, 0.58, 12.82], [-4.65, 4.96, 14.61], [-4.65, 3.07, 14.61], [-6.2, 2.48, 15.51], [-6.2, 0.58, 15.51], [-3.1, 4.96, 17.3], [-3.1, 3.07, 17.3], [-4.65, 2.48, 18.19], [-4.65, 0.58, 18.19], [-4.65, 4.96, 19.98], [-4.65, 3.06, 20.0], [-6.22, 2.47, 20.86], [-6.19, 0.58, 20.88], [-3.09, 0.0, 22.71], [-3.09, 3.07, 22.7], [-4.65, 2.35, 23.3], [-4.65, 0.58, 23.62], [-0.0, 4.84, 6.8], [-0.0, 3.09, 6.6], [-1.55, 2.5, 7.37], [-1.55, 0.6, 7.43], [-1.55, 4.95, 9.28], [-1.55, 3.06, 9.24], [-3.1, 2.49, 10.13], [-3.1, 0.59, 10.13], [0.0, 4.96, 11.92], [0.0, 3.07, 11.92], [-1.55, 2.48, 12.82], [-1.55, 0.58, 12.82], [-1.55, 4.96, 14.61], [-1.55, 3.07, 14.61], [-3.1, 2.48, 15.51], [-3.1, 0.58, 15.51], [0.0, 4.96, 17.3], [0.0, 3.07, 17.3], [-1.55, 2.48, 18.19], [-1.55, 0.58, 18.19], [-1.55, -0.0, 19.99], [-1.55, 3.07, 19.98], [-3.09, 2.47, 20.86], [-3.11, 0.58, 20.88], [-0.03, 0.01, 22.71], [-21.71, 3.08, 22.64], [-1.52, 2.41, 23.54], [-1.57, 0.59, 23.5], [-18.61, 4.84, 6.8], [-18.61, 3.09, 6.6], [-20.16, 2.5, 7.37], [-20.16, 0.6, 7.43], [-20.16, 4.95, 9.28], [-20.16, 3.06, 9.24], [-0.0, 2.49, 10.13], [-0.0, 0.59, 10.13], [-18.61, 4.96, 11.92], [-18.61, 3.07, 11.92], [-20.16, 2.48, 12.82], [-20.16, 0.58, 12.82], [-20.16, 4.96, 14.61], [-20.16, 3.07, 14.61], [-21.71, 2.48, 15.51], [-21.71, 0.58, 15.51], [-18.61, 4.96, 17.3], [-18.61, 3.07, 17.3], [-20.16, 2.48, 18.19], [-20.16, 0.58, 18.19], [-20.16, 4.97, 19.99], [-20.15, 3.07, 19.99], [-0.01, 2.47, 20.85], [-21.71, 0.58, 20.87], [-18.61, 0.02, 22.74], [-18.59, 3.09, 22.73], [-20.17, 2.37, 23.31], [-20.17, 0.6, 23.57], [-17.48, 2.82, 43.79], [-20.8, 2.82, 43.79], [-19.14, 0.33, 43.85], [-20.9, 0.32, 41.31], [-17.37, 0.33, 41.32], [-1.04, 2.81, 41.38], [-17.29, 2.81, 38.75], [-20.96, 2.81, 38.75], [-19.13, 0.33, 38.75], [-20.91, 0.33, 36.18], [-17.34, 0.33, 36.18], [-1.03, 2.81, 36.18], [-17.29, 2.81, 33.61], [-20.96, 2.81, 33.6], [-19.13, 0.33, 33.6], [-20.91, 0.33, 31.03], [-17.34, 0.33, 31.03], [-1.03, 2.81, 31.03], [-17.32, 2.8, 28.51], [-20.92, 2.81, 28.51], [-19.12, 0.32, 28.39], [-21.09, 0.38, 25.77], [-17.34, 0.3, 25.81], [-1.1, 2.9, 26.14], [-10.24, 2.82, 43.79], [-13.56, 2.82, 43.79], [-11.9, 0.33, 43.85], [-13.66, 0.32, 41.31], [-10.13, 0.33, 41.32], [-15.51, 2.81, 41.38], [-10.06, 2.81, 38.75], [-13.72, 2.81, 38.75], [-11.89, 0.33, 38.75], [-13.68, 0.33, 36.18], [-10.1, 0.33, 36.18], [-15.51, 2.81, 36.18], [-10.06, 2.81, 33.61], [-13.72, 2.81, 33.6], [-11.89, 0.33, 33.6], [-13.68, 0.33, 31.03], [-10.1, 0.33, 31.03], [-15.51, 2.81, 31.03], [-10.09, 2.81, 28.51], [-13.7, 2.8, 28.51], [-11.9, 0.32, 28.39], [-13.68, 0.3, 25.81], [-9.93, 0.38, 25.77], [-15.51, 2.83, 25.98], [-3.01, 2.82, 43.79], [-6.32, 2.82, 43.79], [-4.66, 0.33, 43.85], [-6.42, 0.32, 41.31], [-2.9, 0.33, 41.32], [-8.28, 2.81, 41.38], [-2.82, 2.81, 38.75], [-6.48, 2.81, 38.75], [-4.65, 0.33, 38.75], [-6.44, 0.33, 36.18], [-2.86, 0.33, 36.18], [-8.27, 2.81, 36.18], [-2.82, 2.81, 33.61], [-6.48, 2.81, 33.6], [-4.65, 0.33, 33.6], [-6.44, 0.33, 31.03], [-2.86, 0.33, 31.03], [-8.27, 2.81, 31.03], [-2.9, 2.82, 28.54], [-6.41, 2.82, 28.54], [-4.65, 0.33, 28.4], [-6.41, 0.37, 25.65], [-2.89, 0.37, 25.65], [-8.21, 2.9, 26.14]], "largest_force_eV_per_A": 0.045}, "run_times": ["structure search with the learned potential PET-MAD and D3 (268 atoms): 592 s on 16 vCPUs (AMD EPYC).", "r²SCAN+rVV10 potentials and edges of a bulk crystal in our DFT code, 2 runs (3 to 4 atoms): 4 to 5 s each on 16 vCPUs (AMD EPYC).", "HSE06 band edges of a bulk crystal in our DFT code, 2 runs (3 to 4 atoms): 6 to 8 s each on 16 vCPUs (AMD EPYC, Intel Xeon).", "r²SCAN+rVV10 relaxation of a slab in our DFT code, 3 runs (72 to 268 atoms): 232 to 942 s each on 16 vCPUs (Intel Xeon).", "r²SCAN+rVV10 single point of a slab in our DFT code, 3 runs (72 to 268 atoms): 110 to 329 s each on 16 vCPUs (AMD EPYC, Intel Xeon)."]}